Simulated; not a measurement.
{"film": "amorphous Ga–Zn oxide (Ga:Zn = 1:1)", "defect": "an added N₂ molecule", "method": "Plane-wave PAW DFT in our DFT code, at the one k-point (¼, ¼, ¼) and at the film's own fixed lattice. r²SCAN found the structures, with the middle of a smooth cutoff at 330 eV in the searches and then at 540 eV. HSE06, DD-PBE0 and HISS are single points at those structures, at 510 eV. DD-PBE0 has 1/ε∞ = 0.306 of exact exchange, by the film's calculated ε∞, and HISS is a double range-separated hybrid. An even number of electrons was relaxed without spin, and then tested for a lower magnetic state in r²SCAN, but not in the hybrids. \"HSE06, relaxed\" is no single point, but has each structure converged again in HSE06. At each charge DFT relaxed starting structures about the site. Where a first round of those gave a form of the wanted sort, with an even number of electrons, a learned potential proposed more. The lowest form of that sort was taken, which needn't be the lowest in the cell. Where hops were searched, it then settled, step by step, into any lower minimum that it reaches with its charge kept, either over less than 0.2 eV or, if that minimum is no hop away, by a way no higher than its lowest hop. The film wasn't annealed about it. Only whole, neutral N₂ was searched. The first starts lay within about 3.5 Å of the chosen O, and were followed wherever they relaxed to. No dispersion correction was added, which would lower a molecule's energy in the film. Its turning and rattling are treated as harmonic vibrations, which is crude in a wide void. A formation energy counts from the free molecule at rest. A site that has no such form, as one that traps nothing, has no value. Two sites that lead to one form count once. Each quantity is over the sites that have it in all the methods shown, if there are at least four, and a method that lacks over a fifth of its sites isn't shown. Any groups are by the metals about the defect's anion, or for a level or a filling about the O that was taken out.", "film's_making": "The film is modelled by 8 cubic, periodic and stoichiometric cells of 162 atoms, with no surface and no hydrogen of their own. A learned potential cooled each from a melt, at 10 K/ps from 1,900 to 700 K, at no pressure. r²SCAN relaxed the cells to zero pressure, though a cube keeps a shear stress of about 1 GPa, and aged them: it put a vacancy (neutral, and +2) or a proton at each O, or a hydride beside each metal atom, relaxed, undid that and relaxed again, and kept any form that was over 0.04 eV lower with no O–O or metal–metal bond. A wider search can still find lower ones. A sputtered or ALD film isn't made so, and its structure may differ.", "known_errors": {"levels": "At 30 sites of ten such defects in three compositions, r²SCAN's search was repeated with up to twice the starts and other random shakes. Of their 55 forms, 51 kept their energy within 0.05 eV. The other four differed by 0.3 to 0.5 eV (20 to 35% of r²SCAN's mean gap), two each way, so a search can miss a lower form. In cells four times as large, relaxed again in r²SCAN at the lower cutoff and with no new search, 55 formation energies moved by 0.13 eV, and 39 levels by 0.12 (root mean squares; both about 9% of that gap). Those of charged added O, of two holes and of two trapped electrons moved by up to 0.5. At the same structures, 16 r²SCAN levels differed in VASP by 0.04 eV, and 47 formation energies by 0.08 (root mean squares; 3 and 6% of that gap)."}, "lab_check": {"levels": "No energy or level of this defect in an amorphous film was compared with a measurement, so those and their trends with composition are unchecked."}, "density_g/cm³": 5.17, "sites": "8 in 8 cells, each an O that was chosen beside its cell's widest void", "of_which_had_their_hops_searched,_and_so_could_settle_lower": 8, "mean_gap_eV": {"r²SCAN": 1.71, "HSE06": 2.94, "DD-PBE0": 4.21, "HISS": 3.86, "HSE06, relaxed": 2.97}, "the formation energy at charge 0, in eV": {"sites": 8, "mean": {"r²SCAN": 0.83, "HSE06": 1.22, "DD-PBE0": 1.16, "HISS": 1.08, "HSE06, relaxed": 1.21}, "standard_deviation": {"r²SCAN": 0.3, "HSE06": 0.3, "DD-PBE0": 0.3, "HISS": 0.3, "HSE06, relaxed": 0.3}, "least": {"r²SCAN": 0.53, "HSE06": 0.95, "DD-PBE0": 0.9, "HISS": 0.79, "HSE06, relaxed": 0.95}, "most": {"r²SCAN": 1.35, "HSE06": 1.76, "DD-PBE0": 1.7, "HISS": 1.64, "HSE06, relaxed": 1.75}}}